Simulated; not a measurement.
{"series": "Selective deposition: MoCl₅ [molybdenum pentachloride] on a layer of OctSH [1-octanethiol] on each surface", "what_changes": "the surface", "about": "These values are gathered from the members' own records, and the series may have further members that aren't given here. A pair of members is compared in the methods that have both. The methods disagree on it if two put it in opposite orders, each by more than any stated margin, and it's otherwise too close to tell if one is within that margin. Signs are counted likewise. A percentage is null where the mean size is within the margin. Agreement between methods doesn't show that they're right.", "quantities": [{"quantity": "the whole precursor's adsorption energy on the full layer, in eV", "methods_and_checks": ["Plane-wave PAW DFT on slabs in the DFT code. Learned potentials proposed the structures, r²SCAN+rVV10 converged them, and any other method is a single point on those. Energies have no zero-point terms. Each member has the fastest of its searched reactions, by transition-state theory at 250 °C and 10 Pa, so the sort can change along the series. A product can fall back until its by-product leaves, or until a further step uses it up, which is assumed to take a second. An H atom that splits off an arriving molecule on a metal is assumed not to return. The layer is one packing in a small periodic cell, on an ideal slab, and a missing molecule repeats in every cell. A real layer has a range of gaps, and boundaries and dirt, and can spread aside to make room. A co-reactant can also change it, as by hydrolysing a silane's remaining ligands. So these numbers don't say whether a real film grows. No barrier in a layer has been checked against a measurement. Forty cases on layers were searched again, from another seed and with twice the effort. In r²SCAN+rVV10, 76 bound states moved by 0.06 eV on average (5% of the binding), and three were lower by 0.2 to 0.9 eV. 126 reactions' tops moved by 0.15 eV (13% of their mean distance from the gas's level): 12 were lower by 0.2 to 1.3 eV, and 14 higher by 0.2 to 1.0. So the fastest rate at 250 °C moved over a hundredfold on 17 of 75 faces. Both searches share their potentials and their rules for sites, and can miss the same path. These are calculated steps on ideal slabs, and no forecast of whether or where a film grows, even where the methods agree. A rule that we built on such steps called 22 of 50 published cases of selective deposition rightly (44%), where always saying “no selectivity” gets 25."], "members": [{"member": "bare Mo(110)", "note": "It's held by a transfer of charge, with no bond, and so this depends on its coverage.", "r²SCAN+rVV10": -1.28, "rev-vdW-DF2": -1.01, "optB88-vdW": -1.2}, {"member": "bare TiN(100)", "r²SCAN+rVV10": -0.81, "rev-vdW-DF2": -0.67, "optB88-vdW": -0.88}, {"member": "bare W(110)", "note": "It's held by a transfer of charge, with no bond, and so this depends on its coverage.", "r²SCAN+rVV10": -0.92, "rev-vdW-DF2": -0.78, "optB88-vdW": -0.94}]}, {"quantity": "the energy of the fastest reaction's top on the full layer, from the reactants, in eV", "methods_and_checks": ["Plane-wave PAW DFT on slabs in the DFT code. Learned potentials proposed the structures, r²SCAN+rVV10 converged them, and any other method is a single point on those. Energies have no zero-point terms. Each member has the fastest of its searched reactions, by transition-state theory at 250 °C and 10 Pa, so the sort can change along the series. A product can fall back until its by-product leaves, or until a further step uses it up, which is assumed to take a second. An H atom that splits off an arriving molecule on a metal is assumed not to return. The layer is one packing in a small periodic cell, on an ideal slab, and a missing molecule repeats in every cell. A real layer has a range of gaps, and boundaries and dirt, and can spread aside to make room. A co-reactant can also change it, as by hydrolysing a silane's remaining ligands. So these numbers don't say whether a real film grows. No barrier in a layer has been checked against a measurement. Forty cases on layers were searched again, from another seed and with twice the effort. In r²SCAN+rVV10, 76 bound states moved by 0.06 eV on average (5% of the binding), and three were lower by 0.2 to 0.9 eV. 126 reactions' tops moved by 0.15 eV (13% of their mean distance from the gas's level): 12 were lower by 0.2 to 1.3 eV, and 14 higher by 0.2 to 1.0. So the fastest rate at 250 °C moved over a hundredfold on 17 of 75 faces. Both searches share their potentials and their rules for sites, and can miss the same path. These are calculated steps on ideal slabs, and no forecast of whether or where a film grows, even where the methods agree. A rule that we built on such steps called 22 of 50 published cases of selective deposition rightly (44%), where always saying “no selectivity” gets 25."], "members": [{"member": "bare Mo(110)", "note": "[C₈H₁₇S]* + MoCl₅ → Cl* + [C₈H₁₇S]MoCl₄*, where the inhibitor's group is in square brackets. Its top is a constrained structure, and no saddle.", "r²SCAN+rVV10": 1.34, "rev-vdW-DF2": 2.16, "optB88-vdW": 2.09}, {"member": "bare TiN(100)", "note": "MoCl₅ → MoCl₄* + Cl*. Its top is a constrained structure, and no saddle. Somewhere on its path inhibitors have moved across the face, with no barrier calculated for that. Somewhere on its path other bonds changed too, or an inhibitor was pushed up.", "r²SCAN+rVV10": 2.15, "rev-vdW-DF2": 2.77, "optB88-vdW": 2.47}, {"member": "bare W(110)", "note": "[C₈H₁₇S]* + MoCl₅ → Cl* + [C₈H₁₇S]MoCl₄, where the inhibitor's group is in square brackets, and the product has changes beyond this equation (with all the products on the surface, 1 more Cl parted from the Mo). Its top is a constrained structure, and no saddle. Somewhere on its path other bonds changed too, or an inhibitor was pushed up.", "r²SCAN+rVV10": 1.47, "rev-vdW-DF2": 2.45, "optB88-vdW": 2.42}]}, {"quantity": "the whole precursor's adsorption energy on the layer with one molecule missing, in eV", "methods_and_checks": ["Plane-wave PAW DFT on slabs in the DFT code. Learned potentials proposed the structures, r²SCAN+rVV10 converged them, and any other method is a single point on those. Energies have no zero-point terms. Each member has the fastest of its searched reactions, by transition-state theory at 250 °C and 10 Pa, so the sort can change along the series. A product can fall back until its by-product leaves, or until a further step uses it up, which is assumed to take a second. An H atom that splits off an arriving molecule on a metal is assumed not to return. The layer is one packing in a small periodic cell, on an ideal slab, and a missing molecule repeats in every cell. A real layer has a range of gaps, and boundaries and dirt, and can spread aside to make room. A co-reactant can also change it, as by hydrolysing a silane's remaining ligands. So these numbers don't say whether a real film grows. No barrier in a layer has been checked against a measurement. Forty cases on layers were searched again, from another seed and with twice the effort. In r²SCAN+rVV10, 76 bound states moved by 0.06 eV on average (5% of the binding), and three were lower by 0.2 to 0.9 eV. 126 reactions' tops moved by 0.15 eV (13% of their mean distance from the gas's level): 12 were lower by 0.2 to 1.3 eV, and 14 higher by 0.2 to 1.0. So the fastest rate at 250 °C moved over a hundredfold on 17 of 75 faces. Both searches share their potentials and their rules for sites, and can miss the same path. These are calculated steps on ideal slabs, and no forecast of whether or where a film grows, even where the methods agree. A rule that we built on such steps called 22 of 50 published cases of selective deposition rightly (44%), where always saying “no selectivity” gets 25."], "members": [{"member": "bare Mo(110)", "note": "It binds more strongly beyond a barrier to its entry. It's held by a transfer of charge, with no bond, and so this depends on its coverage.", "r²SCAN+rVV10": -1.57, "rev-vdW-DF2": -1.22, "optB88-vdW": -1.44}, {"member": "bare TiN(100)", "note": "It's held by a transfer of charge, with no bond, and so this depends on its coverage.", "r²SCAN+rVV10": -0.99, "rev-vdW-DF2": -0.92, "optB88-vdW": -1.14}, {"member": "bare W(110)", "note": "It binds more strongly beyond a barrier to its entry. It's held by a transfer of charge, with no bond, and so this depends on its coverage.", "r²SCAN+rVV10": -1.26, "rev-vdW-DF2": -0.99, "optB88-vdW": -1.2}]}, {"quantity": "the energy of the fastest reaction's top on the layer with one molecule missing, from the reactants, in eV", "methods_and_checks": ["Plane-wave PAW DFT on slabs in the DFT code. Learned potentials proposed the structures, r²SCAN+rVV10 converged them, and any other method is a single point on those. Energies have no zero-point terms. Each member has the fastest of its searched reactions, by transition-state theory at 250 °C and 10 Pa, so the sort can change along the series. A product can fall back until its by-product leaves, or until a further step uses it up, which is assumed to take a second. An H atom that splits off an arriving molecule on a metal is assumed not to return. The layer is one packing in a small periodic cell, on an ideal slab, and a missing molecule repeats in every cell. A real layer has a range of gaps, and boundaries and dirt, and can spread aside to make room. A co-reactant can also change it, as by hydrolysing a silane's remaining ligands. So these numbers don't say whether a real film grows. No barrier in a layer has been checked against a measurement. Forty cases on layers were searched again, from another seed and with twice the effort. In r²SCAN+rVV10, 76 bound states moved by 0.06 eV on average (5% of the binding), and three were lower by 0.2 to 0.9 eV. 126 reactions' tops moved by 0.15 eV (13% of their mean distance from the gas's level): 12 were lower by 0.2 to 1.3 eV, and 14 higher by 0.2 to 1.0. So the fastest rate at 250 °C moved over a hundredfold on 17 of 75 faces. Both searches share their potentials and their rules for sites, and can miss the same path. These are calculated steps on ideal slabs, and no forecast of whether or where a film grows, even where the methods agree. A rule that we built on such steps called 22 of 50 published cases of selective deposition rightly (44%), where always saying “no selectivity” gets 25."], "members": [{"member": "bare Mo(110)", "note": "MoCl₅ → MoCl₅*, between the inhibitors. Its top is a constrained structure, and no saddle. Somewhere on its path inhibitors have moved across the face, with no barrier calculated for that.", "r²SCAN+rVV10": -0.55, "rev-vdW-DF2": -0.04, "optB88-vdW": -0.32}, {"member": "bare TiN(100)", "note": "[C₈H₁₇S]* + MoCl₅ → Cl* + [C₈H₁₇S]MoCl₄, where the inhibitor's group is in square brackets. Its top is a constrained structure, and no saddle. Its products apart lie higher still.", "r²SCAN+rVV10": -0.54, "rev-vdW-DF2": -0.02, "optB88-vdW": -0.34}, {"member": "bare W(110)", "note": "MoCl₅ → MoCl₅*, between the inhibitors. Its top is a constrained structure, and no saddle. Somewhere on its path inhibitors have moved across the face, with no barrier calculated for that.", "r²SCAN+rVV10": -0.85, "rev-vdW-DF2": -0.19, "optB88-vdW": -0.55}]}]}